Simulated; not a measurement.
{"series": "Substitutional S at the 1/2⟨111⟩ edge dislocation in bcc elements", "what_changes": "the host", "about": "These values are gathered from the members' own records, and the series may have further members that aren't given here. A pair of members is compared in the methods that have both. The methods disagree on it if two put it in opposite orders, each by more than any stated margin, and it's otherwise too close to tell if one is within that margin. Signs are counted likewise. A percentage is null where the mean size is within the margin. Agreement between methods doesn't show that they're right.", "quantities": [{"quantity": "the binding energy at the best place found, in eV (positive for attraction)", "methods_and_checks": ["Plane-wave PAW DFT, on periodic arrays of dislocations 1 to 4 nm apart. PBEsol relaxed the structures, or RPBE those of Fe, Co and Ni, and the other methods are single points. This kind of calculation narrowly missed its check against measurements. r²SCAN gave 9 of 13 bindings within a factor of 1.5 (median error 18%), while H in Al, N in Fe, O in Ta and Ag in Al were 36 to 70% too weak. Differences between like cases had 13 of 16 signs right, but a median error of 53%, where 50% was allowed. That covers only the hosts Al, Fe, Ni, Cu, Ag, Ta and W."], "members": [{"member": "Fe", "note": "Its record lists doubts.", "RPBE": 0.94, "r²SCAN": 0.61}, {"member": "Nb", "PBEsol": 1.31, "r²SCAN": 1.32, "RPBE": 1.25}, {"member": "Mo", "PBEsol": 1.83, "r²SCAN": 2.07, "RPBE": 1.83}, {"member": "Ta", "PBEsol": 1.62, "r²SCAN": 1.62, "RPBE": 1.49}, {"member": "W", "PBEsol": 2.16, "r²SCAN": 2.49, "RPBE": 2.13}], "agreement": {"margin": 0.03, "r²SCAN against RPBE": {"on_each_member's_sign": {"agree": 5, "disagree": 0}, "on_each_pair's_order": {"agree": 10, "disagree": 0}, "mean_difference": 0.094, "mean_absolute_difference_as_percent_of_the_mean_size": 14.8, "mean_absolute_difference_in_changes_between_members_as_percent_of_their_mean_size": 52.4}, "PBEsol against RPBE": {"on_each_member's_sign": {"agree": 4, "disagree": 0}, "on_each_pair's_order": {"agree": 6, "disagree": 0}, "mean_difference": 0.055, "mean_absolute_difference_as_percent_of_the_mean_size": 3.3, "mean_absolute_difference_in_changes_between_members_as_percent_of_their_mean_size": 14.1}}}]}